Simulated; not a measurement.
{"material": "C2/c Li₃TaO₄(001) on P6₃/mmc MgMoN₂(10-12)", "family": "junctions of semiconductors and insulators", "design": {"substrate": "MgMoN2", "film": "Li3TaO4", "fit": 1}, "method": "One abrupt interface between two stoichiometric slabs in vacuum, at 0 K, with the film strained to the substrate. Indices are on the axes of each space group's standard setting. Each crystal was relaxed beforehand in r²SCAN+rVV10 in VASP. The learned potential PET-MAD ranked its faces and endings, and with D3 chose the arrangement, and but for magnetic metals and some other magnets set the film's thinning and inner displacements and each slab's far face, which DFT holds as they are. r²SCAN+rVV10 in our DFT code (PAW, 480 eV, dipole correction) relaxed up to 6 Å on each side of the interface, and the same atoms of each slab alone, for up to three pairs of endings. The values are those of the pair with the highest work of separation less the cost of its two cuts, which is the potential's less what the bare slabs gain in DFT. Band edges are those of the unstrained bulk crystals in HSE06, plus any spin–orbit shift from r²SCAN in VASP, lined up by the atoms' potentials in each slab's middle, and followed to the interface along any field there.", "check_against_measurements": {"summary": "The valence offsets were compared with published measurements on 103 pairs, whatever face was measured, and the conduction offsets on 40, many of them derived from measured gaps. They were 0.91 and 0.93 eV off (root mean square). Half of the valence offsets were within 0.38 eV, but 19 missed by over 1 eV, and the worst by 3.9 eV. Sorted afterwards, those with a face that is said to be made neutral by a partly filled plane, or with a warning of a field, did no better than predicting no change, and those with a gap of over 6 eV were about 1.2 eV off. The work and the dipole are unchecked. About a fifth of the library was added after this comparison: most of its magnets, ordered alloys and semimetals, every crystal of over 24 atoms, and those with Pr, Nd or a noble gas.", "properties": {"valence offset": {"bar": "missed, with a mean error in a change of 0.92 eV, against a bar of 0.35 and 1.76 for predicting no change", "least_change_taken_as_resolved": "0.95 eV"}, "conduction offset": {"bar": "missed, with a mean error in a change of 0.70 eV, against a bar of 0.35 and 1.42 for predicting no change", "least_change_taken_as_resolved": "0.95 eV"}}}, "warnings": ["Only those faces of Li₃TaO₄ that have small cells were tried, so it may have one of lower energy.", "Nothing tests how far the two crystals would react in time, or whether this interface could be grown. Other faces, endings or oxygen contents can give very different values."], "caution": "Some of these results are doubtful; see the notes after them.", "substrate": {"formula": "MgMoN2", "space_group": "P6_3/mmc", "lattice_lengths_A": [2.906, 2.906, 10.504], "face": "(10-12)", "cells_in_the_ending": 1, "outer_planes_before_relaxing": "N, MoN at 1.1 Å, Mg₂N at 1.4 Å, Mo at 1.7 Å", "on_the_relaxed_bare_face": "each element's outermost atom lies at a depth of 0.0 Å for N, 1.0 Å for Mo and 1.0 Å for Mg", "hse06_gap_eV": 1.28, "r2scan_rvv10_gap_without_spin_orbit_coupling_eV": 0.87, "spin_orbit_coupling_included": true, "bare_ionisation_energy_eV": 4.61, "bare_electron_affinity_eV": 3.33}, "film": {"formula": "Li3TaO4", "space_group": "C2/c", "lattice_lengths_A": [8.431, 8.459, 9.246], "face": "(001)", "cells_in_the_ending": 1, "outer_planes_before_relaxing": "Li₃TaO₄, Li₃TaO₄ at 2.2 Å", "on_the_relaxed_bare_face": "each element's outermost atom lies at a depth of 0.0 Å for O, 0.2 Å for Li and 0.7 Å for Ta", "note": "The lattice lengths are the unstrained crystal's, and the bare levels the strained film's.", "hse06_gap_eV": 6.16, "r2scan_rvv10_gap_without_spin_orbit_coupling_eV": 5.12, "spin_orbit_coupling_included": true, "bare_ionisation_energy_eV": 7.81, "bare_electron_affinity_eV": 1.65}, "fit": "2 cells of Li₃TaO₄(001) on 2 of MgMoN₂(10-12), with [1-10] along [1-210], in 67.7 Å² and 320 atoms; the film is strained by −2.4% and −2.8% in the plane and +2.7% along its normal", "values": {"valence_offset_eV": -3.38, "conduction_offset_eV": 1.5, "work_of_separation_J_per_m2": 1.53, "shortest_distance_across_A": 2.02, "interface_dipole_eV": -0.18, "alignment": "straddling (type I), with the lower conduction edge in MgMoN₂ and the higher valence edge in MgMoN₂"}, "standard_errors": {"work_of_separation_J_per_m2": 0.02, "valence_offset_eV": 0.04, "conduction_offset_eV": 0.04, "interface_dipole_eV": 0.03}, "definitions": {"valence_offset_eV": "The film's valence edge less the substrate's.", "conduction_offset_eV": "The film's conduction edge less the substrate's.", "work_of_separation_J_per_m2": "The energy to part the interface into two relaxed slabs, with the film still strained.", "shortest_distance_across_A": "The shortest distance between an atom of the substrate and one of the film.", "interface_dipole_eV": "How far joining raises the film's levels against the substrate's, from where a common vacuum level puts them.", "standard_errors": "Rough allowances for tied endings, a field in a slab, charge in r²SCAN's bands or a semimetal's gap on the k-mesh. They aren't statistical, and leave out the method's own error."}, "search": ["the learned potential PET-MAD, with D3's dispersion, relaxed 32 placings of 2 pairs of endings, and has a work of separation of 1.62 J/m² for this one", "MgMoN₂ ends, before relaxing and in one cell of its face, in N, MoN at 1.1 Å, Mg₂N at 1.4 Å, Mo at 1.7 Å", "Li₃TaO₄ ends, before relaxing and in one cell of its face, in Li₃TaO₄, Li₃TaO₄ at 2.2 Å"], "other_endings": ["in the same DFT with Li₃TaO₄ ending in Li₃TaO₄, Li₃TaO₄ at 2.1 Å, which ranks 0.03 J/m² behind: valence offset −3.30 eV, conduction offset +1.58 eV, dipole −0.12 eV and work of separation 1.50 J/m², with a bare ionisation energy of 7.79 eV for Li₃TaO₄ and Ta–N nearest across (its joined cell's furthest atom, of O, moved 0.80 Å; less sure, for next to no gap in the joined cell and states deep in a bare slab's gap)", "another pair of endings ties with the first, in this ranking or in the potential's alone, so its values could have come first"], "bonding": "shortest distance across 2.02 Å (Ta–N, the film's atom first); contacts within 1.17 times their covalent radii and 0.7 Å of both atoms' shortest: Ta–N 4.4 per nm² at 2.02–2.15 Å, O–Mg 3.0 per nm² at 2.04–2.17 Å, O–Mo 5.9 per nm² at 2.07–2.38 Å, Li–N 4.4 per nm² at 2.17–2.24 Å, Li–Mg 1.5 per nm² at 3.10 Å", "structure": {"cell_A": [[5.813, 0.0, 0.0], [0.0, 11.648, 0.0], [0.0, 0.0, 57.6]], "symbols": "N Mo N Mg Mg N Mo N N Mo N Mg Mg N Mo N N Mo N Mg Mg N Mo N N Mo N Mg Mg N Mo N N Mo N Mg Mg N Mo N N Mo N Mg Mg N Mo N N Mo N Mg Mg N Mo N N Mo N Mg Mg N Mo N N Mo N Mg Mg N Mo N N Mo N Mg Mg N Mo N N Mo N Mg Mg N Mo N N Mo N Mg Mg N Mo N N Mo N Mg Mg N Mo N N Mo N Mg Mg N Mo N N Mo N Mg Mg N Mo N N Mo N Mg Mg N Mo N N Mo N Mg Mg N Mo N N Mo N Mg Mg N Mo N N Mo N Mg Mg N Mo N N Mo N Mg Mg N Mo N Li O O Li Ta O Li O O Li O Ta Li O O Li Li O O Li Ta O Li O O Li O Ta Li O O Li Li O O Li Ta O Li O O Li O Ta Li O O Li Li O O Li Ta O Li O O Li O Ta Li O O Li Li O O Li Ta O Li O O Li O Ta Li O O Li Li O O Li Ta O Li O O Li O Ta Li O O Li Li O O Li Ta O Li O O Li O Ta Li O O Li Li O O Li Ta O Li O O Li O Ta Li O O Li Li O O Li Ta O Li O O Li O Ta Li O O Li Li O O Li Ta O Li O O Li O Ta Li O O Li", "substrate_atoms": 160, "positions_from_the_learned_potential_A": [[1.45, 8.85, 6.84], [1.46, 10.31, 7.83], [5.81, 0.19, 7.82], [1.45, 1.77, 7.99], [5.81, 7.7, 7.9], [0.0, 3.38, 8.18], [1.46, 4.8, 8.6], [0.0, 9.61, 9.15], [1.46, 6.78, 9.31], [0.0, 11.52, 10.05], [1.46, 1.38, 10.18], [0.0, 2.89, 10.34], [1.45, 8.72, 10.36], [1.46, 4.5, 10.53], [0.0, 6.05, 10.7], [1.45, 10.71, 11.33], [0.0, 7.92, 11.68], [1.45, 0.94, 12.24], [0.0, 2.47, 12.43], [1.45, 4.03, 12.61], [0.0, 9.86, 12.61], [0.0, 5.6, 12.79], [1.45, 7.13, 12.99], [0.0, 0.14, 13.55], [1.45, 9.02, 13.95], [0.0, 2.03, 14.5], [1.45, 3.56, 14.7], [0.0, 5.12, 14.88], [1.45, 10.95, 14.88], [1.45, 6.69, 15.06], [0.0, 8.22, 15.26], [1.45, 1.23, 15.82], [-0.0, 10.11, 16.22], [1.45, 3.12, 16.77], [0.0, 4.64, 16.97], [1.45, 6.21, 17.15], [0.0, 0.39, 17.15], [-0.0, 7.78, 17.33], [1.45, 9.3, 17.53], [0.0, 2.31, 18.09], [1.45, 11.19, 18.49], [-0.0, 4.2, 19.04], [1.45, 5.73, 19.24], [0.0, 7.3, 19.42], [1.45, 1.47, 19.42], [1.45, 8.86, 19.6], [0.0, 10.39, 19.8], [1.45, 3.4, 20.36], [2.91, 0.63, 20.76], [1.45, 5.29, 21.31], [0.0, 6.82, 21.51], [1.45, 8.39, 21.69], [0.0, 2.56, 21.69], [2.91, 9.95, 21.87], [1.45, 11.48, 22.07], [0.0, 4.49, 22.63], [1.45, 1.72, 23.03], [2.91, 6.38, 23.58], [1.45, 7.91, 23.78], [0.0, 9.47, 23.96], [1.45, 3.65, 23.96], [1.45, 11.03, 24.13], [5.81, 0.9, 24.33], [1.45, 5.59, 24.89], [2.91, 2.78, 25.25], [1.45, 7.5, 25.86], [0.0, 9.03, 26.05], [1.46, 10.58, 26.29], [5.8, 4.73, 26.2], [2.91, 0.46, 26.39], [1.46, 1.95, 26.55], [5.79, 6.72, 27.16], [1.45, 3.79, 27.41], [2.93, 8.58, 28.11], [1.46, 10.09, 28.46], [5.8, 0.03, 28.65], [1.42, 5.86, 28.37], [1.47, 1.55, 28.61], [0.04, 3.07, 28.76], [2.8, 4.87, 29.42], [4.36, 8.85, 6.84], [4.36, 10.31, 7.83], [2.91, 0.19, 7.82], [4.36, 1.77, 7.99], [2.91, 7.7, 7.9], [2.91, 3.38, 8.18], [4.37, 4.8, 8.6], [2.91, 9.61, 9.15], [4.36, 6.78, 9.31], [2.91, 11.52, 10.05], [4.36, 1.38, 10.18], [2.91, 2.89, 10.34], [4.36, 8.72, 10.36], [4.36, 4.5, 10.53], [2.91, 6.05, 10.7], [4.36, 10.71, 11.33], [2.91, 7.92, 11.68], [4.36, 0.94, 12.24], [2.91, 2.47, 12.43], [4.36, 4.03, 12.61], [2.91, 9.86, 12.61], [2.91, 5.6, 12.79], [4.36, 7.13, 12.99], [2.91, 0.14, 13.55], [4.36, 9.02, 13.95], [2.91, 2.03, 14.5], [4.36, 3.56, 14.7], [2.91, 5.12, 14.88], [4.36, 10.95, 14.88], [4.36, 6.69, 15.06], [2.91, 8.22, 15.26], [4.36, 1.23, 15.82], [2.91, 10.11, 16.22], [4.36, 3.12, 16.77], [2.91, 4.64, 16.97], [4.36, 6.21, 17.15], [2.91, 0.39, 17.15], [2.91, 7.78, 17.33], [4.36, 9.3, 17.53], [2.91, 2.31, 18.09], [4.36, 11.19, 18.49], [2.91, 4.2, 19.04], [4.36, 5.73, 19.24], [2.91, 7.3, 19.42], [4.36, 1.47, 19.42], [4.36, 8.86, 19.6], [2.91, 10.39, 19.8], [4.36, 3.4, 20.36], [5.81, 0.63, 20.76], [4.36, 5.29, 21.31], [2.91, 6.82, 21.51], [4.36, 8.39, 21.69], [2.91, 2.56, 21.69], [5.81, 9.95, 21.87], [4.36, 11.48, 22.07], [2.91, 4.49, 22.63], [4.36, 1.72, 23.03], [5.81, 6.38, 23.58], [4.36, 7.91, 23.78], [2.91, 9.47, 23.96], [4.36, 3.65, 23.96], [4.36, 11.03, 24.13], [2.91, 0.9, 24.33], [4.36, 5.59, 24.89], [5.81, 2.77, 25.25], [4.35, 7.5, 25.86], [2.9, 9.03, 26.05], [4.35, 10.58, 26.26], [2.92, 4.73, 26.21], [5.81, 0.45, 26.39], [4.36, 1.96, 26.57], [2.92, 6.72, 27.18], [4.36, 3.83, 27.46], [5.79, 8.61, 28.04], [4.36, 10.03, 28.34], [2.96, 0.02, 28.74], [4.35, 5.81, 28.52], [4.37, 1.58, 28.67], [2.89, 3.07, 28.77], [0.05, 4.84, 29.44], [0.27, 5.64, 50.5], [1.88, 6.71, 50.76], [4.33, 4.2, 50.69], [5.64, 2.75, 50.22], [3.25, 5.63, 50.09], [4.56, 6.97, 50.11], [2.98, 2.63, 50.53], [1.64, 4.07, 49.98], [3.02, 5.49, 48.17], [1.46, 6.96, 47.9], [0.14, 2.66, 48.07], [1.4, 4.04, 48.06], [4.68, 7.02, 48.03], [0.19, 5.47, 47.93], [2.99, 2.69, 47.84], [4.48, 4.11, 47.77], [3.0, 5.52, 45.9], [1.66, 4.03, 46.02], [4.44, 7.03, 45.92], [0.13, 5.69, 45.89], [3.03, 2.44, 45.87], [1.63, 7.02, 45.83], [0.12, 2.53, 45.78], [4.45, 4.02, 45.74], [3.08, 2.71, 43.89], [1.58, 4.19, 43.84], [0.09, 5.51, 43.8], [4.49, 4.29, 43.77], [1.57, 6.82, 43.75], [3.07, 5.51, 43.71], [0.05, 2.69, 43.63], [4.48, 7.02, 43.67], [3.05, 2.64, 41.75], [4.54, 4.02, 41.78], [1.55, 7.06, 41.7], [2.85, 5.54, 41.65], [0.32, 2.64, 41.65], [1.56, 4.04, 41.6], [0.22, 5.55, 41.57], [4.56, 7.06, 41.52], [0.05, 2.59, 39.66], [4.39, 4.09, 39.62], [3.05, 5.61, 39.58], [4.29, 7.01, 39.54], [1.76, 4.1, 39.53], [3.06, 2.59, 39.48], [0.07, 5.62, 39.41], [1.56, 7.01, 39.44], [0.12, 2.62, 37.52], [4.55, 6.96, 37.55], [1.54, 4.14, 37.47], [3.04, 2.83, 37.43], [0.12, 5.36, 37.42], [4.52, 4.14, 37.38], [3.02, 5.46, 37.34], [1.53, 6.94, 37.29], [0.18, 5.65, 35.46], [4.5, 7.17, 35.43], [2.99, 2.52, 35.33], [1.58, 7.24, 35.36], [4.51, 3.81, 35.32], [0.19, 2.55, 35.18], [2.93, 5.62, 35.31], [1.59, 4.08, 35.25], [0.25, 5.55, 33.37], [1.72, 7.06, 33.43], [4.53, 4.13, 33.3], [0.07, 2.73, 33.06], [3.3, 5.54, 33.36], [4.49, 7.03, 33.36], [3.1, 2.69, 32.93], [1.75, 4.16, 33.04], [3.08, 5.81, 31.49], [1.71, 7.15, 31.45], [0.17, 2.81, 30.9], [1.49, 4.44, 30.94], [4.76, 7.0, 31.35], [0.38, 5.84, 31.55], [2.89, 2.76, 30.82], [4.49, 4.34, 31.01], [0.27, 11.46, 50.5], [1.88, 0.89, 50.76], [4.33, 10.02, 50.69], [5.64, 8.57, 50.22], [3.25, 11.45, 50.09], [4.56, 1.14, 50.11], [2.98, 8.45, 50.53], [1.64, 9.9, 49.98], [3.02, 11.32, 48.17], [1.46, 1.13, 47.9], [0.14, 8.49, 48.07], [1.4, 9.86, 48.06], [4.68, 1.2, 48.03], [0.19, 11.3, 47.93], [2.99, 8.52, 47.84], [4.48, 9.93, 47.77], [3.0, 11.35, 45.9], [1.66, 9.85, 46.02], [4.44, 1.21, 45.92], [0.13, 11.52, 45.89], [3.03, 8.27, 45.87], [1.63, 1.19, 45.83], [0.12, 8.35, 45.78], [4.45, 9.84, 45.74], [3.08, 8.53, 43.89], [1.58, 10.01, 43.84], [0.09, 11.33, 43.8], [4.49, 10.11, 43.77], [1.57, 0.99, 43.75], [3.07, 11.33, 43.71], [0.05, 8.52, 43.63], [4.48, 1.2, 43.67], [3.05, 8.46, 41.75], [4.54, 9.85, 41.78], [1.55, 1.24, 41.7], [2.85, 11.37, 41.65], [0.32, 8.46, 41.65], [1.56, 9.86, 41.6], [0.22, 11.38, 41.57], [4.56, 1.23, 41.52], [0.05, 8.42, 39.66], [4.39, 9.92, 39.62], [3.05, 11.43, 39.58], [4.29, 1.18, 39.54], [1.76, 9.93, 39.53], [3.06, 8.41, 39.48], [0.07, 11.45, 39.41], [1.56, 1.18, 39.44], [0.12, 8.45, 37.52], [4.55, 1.13, 37.55], [1.54, 9.96, 37.47], [3.04, 8.65, 37.43], [0.12, 11.18, 37.42], [4.52, 9.96, 37.38], [3.02, 11.28, 37.34], [1.53, 1.11, 37.29], [0.16, 11.43, 35.44], [4.49, 1.22, 35.24], [2.99, 8.5, 35.4], [1.57, 1.31, 35.24], [4.46, 9.85, 35.28], [0.19, 8.51, 35.29], [2.93, 11.36, 34.94], [1.6, 9.95, 35.38], [0.06, 11.4, 32.74], [1.55, 1.05, 33.21], [4.38, 9.96, 33.02], [5.78, 8.54, 33.32], [3.12, 11.35, 32.91], [4.36, 1.09, 32.85], [3.16, 8.46, 33.38], [1.58, 9.86, 32.58], [2.9, 11.32, 30.86], [1.47, 1.36, 30.87], [0.01, 8.47, 30.48], [1.34, 9.82, 30.61], [4.46, 1.5, 30.9], [0.12, 11.32, 30.64], [2.82, 8.53, 30.23], [4.32, 9.8, 30.55]], "relaxed_positions_A": [[1.45, 8.85, 6.84], [1.46, 10.31, 7.83], [5.81, 0.19, 7.82], [1.45, 1.77, 7.99], [5.81, 7.7, 7.9], [0.0, 3.38, 8.18], [1.46, 4.8, 8.6], [0.0, 9.61, 9.15], [1.46, 6.78, 9.31], [0.0, 11.52, 10.05], [1.46, 1.38, 10.18], [0.0, 2.89, 10.34], [1.45, 8.72, 10.36], [1.46, 4.5, 10.53], [0.0, 6.05, 10.7], [1.45, 10.71, 11.33], [0.0, 7.92, 11.68], [1.45, 0.94, 12.24], [0.0, 2.47, 12.43], [1.45, 4.03, 12.61], [0.0, 9.86, 12.61], [0.0, 5.6, 12.79], [1.45, 7.13, 12.99], [0.0, 0.14, 13.55], [1.45, 9.02, 13.95], [0.0, 2.03, 14.5], [1.45, 3.56, 14.7], [0.0, 5.12, 14.88], [1.45, 10.95, 14.88], [1.45, 6.69, 15.06], [0.0, 8.22, 15.26], [1.45, 1.23, 15.82], [0.0, 10.11, 16.22], [1.45, 3.12, 16.77], [0.0, 4.64, 16.97], [1.45, 6.21, 17.15], [0.0, 0.39, 17.15], [0.0, 7.78, 17.33], [1.45, 9.3, 17.53], [0.0, 2.31, 18.09], [1.45, 11.19, 18.49], [0.0, 4.2, 19.04], [1.45, 5.73, 19.24], [0.0, 7.3, 19.42], [1.45, 1.47, 19.42], [1.45, 8.86, 19.6], [0.0, 10.39, 19.8], [1.45, 3.4, 20.36], [2.91, 0.63, 20.76], [1.45, 5.29, 21.31], [0.0, 6.82, 21.51], [1.45, 8.39, 21.69], [0.0, 2.56, 21.69], [2.91, 9.95, 21.87], [1.45, 11.48, 22.07], [0.0, 4.49, 22.63], [1.45, 1.72, 23.03], [2.91, 6.38, 23.58], [1.45, 7.91, 23.78], [0.0, 9.47, 23.96], [1.45, 3.65, 23.96], [1.45, 11.04, 24.13], [5.81, 0.91, 24.33], [1.45, 5.59, 24.9], [2.91, 2.78, 25.27], [1.45, 7.5, 25.87], [0.0, 9.03, 26.07], [1.46, 10.59, 26.32], [5.79, 4.73, 26.21], [2.92, 0.47, 26.4], [1.46, 1.96, 26.56], [5.78, 6.73, 27.19], [1.45, 3.82, 27.43], [2.96, 8.59, 28.12], [1.47, 10.13, 28.5], [5.8, 0.05, 28.67], [1.4, 5.88, 28.39], [1.48, 1.58, 28.62], [0.06, 3.09, 28.8], [2.75, 4.9, 29.45], [4.36, 8.85, 6.84], [4.36, 10.31, 7.83], [2.91, 0.19, 7.82], [4.36, 1.77, 7.99], [2.91, 7.7, 7.9], [2.91, 3.38, 8.18], [4.37, 4.8, 8.6], [2.91, 9.61, 9.15], [4.36, 6.78, 9.31], [2.91, 11.52, 10.05], [4.36, 1.38, 10.18], [2.91, 2.89, 10.34], [4.36, 8.72, 10.36], [4.36, 4.5, 10.53], [2.91, 6.05, 10.7], [4.36, 10.71, 11.33], [2.91, 7.92, 11.68], [4.36, 0.94, 12.24], [2.91, 2.47, 12.43], [4.36, 4.03, 12.61], [2.91, 9.86, 12.61], [2.91, 5.6, 12.79], [4.36, 7.13, 12.99], [2.91, 0.14, 13.55], [4.36, 9.02, 13.95], [2.91, 2.03, 14.5], [4.36, 3.56, 14.7], [2.91, 5.12, 14.88], [4.36, 10.95, 14.88], [4.36, 6.69, 15.06], [2.91, 8.22, 15.26], [4.36, 1.23, 15.82], [2.91, 10.11, 16.22], [4.36, 3.12, 16.77], [2.91, 4.64, 16.97], [4.36, 6.21, 17.15], [2.91, 0.39, 17.15], [2.91, 7.78, 17.33], [4.36, 9.3, 17.53], [2.91, 2.31, 18.09], [4.36, 11.19, 18.49], [2.91, 4.2, 19.04], [4.36, 5.73, 19.24], [2.91, 7.3, 19.42], [4.36, 1.47, 19.42], [4.36, 8.86, 19.6], [2.91, 10.39, 19.8], [4.36, 3.4, 20.36], [5.81, 0.63, 20.76], [4.36, 5.29, 21.31], [2.91, 6.82, 21.51], [4.36, 8.39, 21.69], [2.91, 2.56, 21.69], [5.81, 9.95, 21.87], [4.36, 11.48, 22.07], [2.91, 4.49, 22.63], [4.36, 1.72, 23.03], [5.81, 6.38, 23.58], [4.36, 7.91, 23.78], [2.91, 9.47, 23.96], [4.36, 3.65, 23.96], [4.36, 11.03, 24.13], [2.91, 0.91, 24.33], [4.36, 5.6, 24.9], [5.81, 2.78, 25.27], [4.35, 7.5, 25.86], [2.9, 9.03, 26.07], [4.35, 10.59, 26.26], [2.91, 4.74, 26.22], [5.81, 0.46, 26.4], [4.36, 1.98, 26.59], [2.92, 6.73, 27.2], [4.36, 3.86, 27.5], [5.74, 8.62, 28.07], [4.36, 10.06, 28.34], [2.96, 0.05, 28.75], [4.33, 5.83, 28.56], [4.38, 1.62, 28.7], [2.87, 3.09, 28.79], [0.04, 4.85, 29.48], [0.29, 5.64, 50.56], [1.9, 6.72, 50.82], [4.35, 4.2, 50.75], [5.66, 2.76, 50.28], [3.27, 5.64, 50.15], [4.58, 6.97, 50.17], [3.01, 2.64, 50.59], [1.67, 4.08, 50.04], [3.04, 5.5, 48.23], [1.48, 6.97, 47.96], [0.16, 2.67, 48.13], [1.42, 4.04, 48.12], [4.7, 7.03, 48.09], [0.21, 5.48, 47.99], [3.01, 2.7, 47.9], [4.51, 4.12, 47.83], [3.03, 5.53, 45.96], [1.69, 4.03, 46.08], [4.46, 7.04, 45.98], [0.16, 5.7, 45.95], [3.05, 2.45, 45.93], [1.65, 7.02, 45.89], [0.15, 2.54, 45.84], [4.47, 4.03, 45.8], [3.1, 2.72, 43.95], [1.61, 4.2, 43.9], [0.12, 5.52, 43.86], [4.51, 4.3, 43.83], [1.6, 6.83, 43.81], [3.1, 5.51, 43.77], [0.08, 2.7, 43.69], [4.51, 7.03, 43.73], [3.07, 2.65, 41.81], [4.56, 4.03, 41.84], [1.58, 7.07, 41.76], [2.87, 5.55, 41.71], [0.34, 2.65, 41.71], [1.58, 4.04, 41.66], [0.25, 5.56, 41.63], [4.58, 7.06, 41.58], [0.08, 2.6, 39.72], [4.41, 4.1, 39.67], [3.08, 5.61, 39.64], [4.32, 7.01, 39.6], [1.79, 4.11, 39.59], [3.08, 2.59, 39.54], [0.09, 5.63, 39.47], [1.59, 7.01, 39.5], [0.15, 2.63, 37.58], [4.58, 6.96, 37.61], [1.56, 4.14, 37.53], [3.06, 2.83, 37.49], [0.15, 5.36, 37.48], [4.55, 4.14, 37.44], [3.05, 5.46, 37.4], [1.56, 6.94, 37.35], [0.21, 5.66, 35.51], [4.53, 7.17, 35.48], [3.01, 2.53, 35.36], [1.6, 7.25, 35.41], [4.53, 3.82, 35.37], [0.21, 2.56, 35.23], [2.97, 5.63, 35.36], [1.61, 4.09, 35.27], [0.27, 5.58, 33.42], [1.74, 7.08, 33.48], [4.55, 4.14, 33.33], [0.09, 2.71, 33.11], [3.32, 5.55, 33.41], [4.51, 7.05, 33.42], [3.1, 2.7, 33.01], [1.78, 4.19, 33.1], [3.12, 5.82, 31.53], [1.74, 7.16, 31.49], [0.21, 2.82, 30.93], [1.51, 4.45, 30.98], [4.76, 7.05, 31.38], [0.39, 5.86, 31.59], [2.91, 2.79, 30.84], [4.52, 4.34, 31.12], [0.29, 11.47, 50.56], [1.9, 0.89, 50.82], [4.35, 10.03, 50.75], [5.66, 8.58, 50.28], [3.27, 11.46, 50.15], [4.58, 1.15, 50.17], [3.01, 8.46, 50.59], [1.67, 9.9, 50.04], [3.04, 11.32, 48.23], [1.48, 1.14, 47.96], [0.16, 8.49, 48.13], [1.42, 9.87, 48.12], [4.7, 1.21, 48.09], [0.21, 11.3, 47.99], [3.01, 8.52, 47.9], [4.51, 9.94, 47.83], [3.03, 11.35, 45.96], [1.69, 9.86, 46.08], [4.46, 1.22, 45.98], [0.16, 11.52, 45.95], [3.05, 8.27, 45.93], [1.65, 1.2, 45.89], [0.15, 8.36, 45.84], [4.47, 9.85, 45.8], [3.1, 8.54, 43.95], [1.61, 10.02, 43.9], [0.12, 11.34, 43.86], [4.51, 10.12, 43.83], [1.6, 1.0, 43.81], [3.1, 11.34, 43.77], [0.08, 8.52, 43.69], [4.51, 1.2, 43.73], [3.07, 8.47, 41.81], [4.56, 9.85, 41.84], [1.58, 1.24, 41.76], [2.87, 11.37, 41.71], [0.34, 8.47, 41.71], [1.58, 9.87, 41.66], [0.25, 11.38, 41.63], [4.58, 1.24, 41.58], [0.08, 8.42, 39.72], [4.41, 9.92, 39.67], [3.08, 11.44, 39.64], [4.32, 1.19, 39.6], [1.79, 9.93, 39.59], [3.08, 8.42, 39.54], [0.09, 11.45, 39.47], [1.59, 1.19, 39.5], [0.15, 8.46, 37.58], [4.58, 1.14, 37.61], [1.56, 9.97, 37.53], [3.06, 8.66, 37.49], [0.15, 11.19, 37.48], [4.55, 9.97, 37.44], [3.05, 11.29, 37.4], [1.56, 1.12, 37.35], [0.17, 11.43, 35.5], [4.51, 1.21, 35.26], [3.01, 8.51, 35.46], [1.59, 1.31, 35.29], [4.48, 9.86, 35.34], [0.21, 8.52, 35.35], [2.95, 11.37, 34.98], [1.62, 9.96, 35.44], [0.08, 11.39, 32.79], [1.57, 1.06, 33.25], [4.39, 9.97, 33.06], [5.81, 8.56, 33.38], [3.13, 11.35, 32.94], [4.37, 1.1, 32.9], [3.18, 8.48, 33.44], [1.59, 9.89, 32.61], [2.91, 11.35, 30.88], [1.5, 1.37, 30.98], [0.02, 8.51, 30.45], [1.35, 9.85, 30.62], [4.49, 1.49, 30.94], [0.11, 11.34, 30.67], [2.8, 8.53, 30.25], [4.33, 9.82, 30.57]], "largest_force_eV_per_A": 0.025}, "notes_on_the_results": {"warnings": ["Alone, the slab of MgMoN₂ has states deep in its gap, as a face that isn't fully reconstructed does. Its bare levels, the dipole and the work may therefore be far from a real surface's, and so may the line-up where the crystals hardly bond.", "The joined cell has next to no gap in r²SCAN, so the offsets depend on how the states there are filled."]}, "run_times": ["structure search with the learned potential PET-MAD and D3 (320 atoms): 848 s on 16 vCPUs (AMD EPYC).", "r²SCAN+rVV10 potentials and edges of a bulk crystal in our DFT code, 2 runs (8 to 32 atoms): 4 to 25 s each on 16 vCPUs (AMD EPYC).", "HSE06 band edges of a bulk crystal in our DFT code (8 atoms): 5 s on 16 vCPUs (AMD EPYC).", "HSE06 band edges of a bulk crystal in our DFT code (32 atoms): 13 s on 60 vCPUs (AMD EPYC).", "r²SCAN+rVV10 relaxation of a slab in our DFT code, 5 runs (160 to 320 atoms): 142 to 4,225 s each on 16 vCPUs (Intel Xeon).", "r²SCAN+rVV10 single point of a slab in our DFT code, 5 runs (160 to 320 atoms): 83 to 583 s each on 16 vCPUs (Intel Xeon)."]}